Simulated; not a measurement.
{"series": "Adsorption of the hydrides of group 15 on Ir(111), with a quarter layer of O in fcc hollows (2×2)", "what_changes": "the element", "about": "These values are gathered from the members' own records, and the series may have further members that aren't given here. A pair of members is compared in the methods that have both. The methods disagree on it if two put it in opposite orders, each by more than any stated margin, and it's otherwise too close to tell if one is within that margin. Signs are counted likewise. A percentage is null where the mean size is within the margin. Agreement between methods doesn't show that they're right.", "quantities": [{"quantity": "adsorption energy, in eV", "methods_and_checks": ["Plane-wave PAW DFT, with one adsorbate in a periodic slab's cell. A learned potential proposed the poses, r²SCAN+rVV10 relaxed the best, and the other functionals took its lowest structure, which they relaxed again on metals and left as it was elsewhere, so another form may be lower in them. Each value is for the lowest structure found in which the adsorbate stays whole, counted from the clean slab and the free adsorbate, and is negative for binding. A member that reacted in every start, or in effect in its lowest structure, is missing. Reactions weren't searched for and no barrier was calculated, so a member with no remark on a lower product may be only metastable too. Members can also differ in their cell, as each one's coverage shows, and unlike surfaces in their slab's thickness and in how fully they're ended."], "members": [{"member": "NH3", "note": "1.0 per nm²; N bonded to the surface's Ir at 2.13 Å; its class is unchecked against measurements", "r²SCAN+rVV10": -1.74, "rev-vdW-DF2": -1.57, "vdW-DF2": -1.16, "RPBE": -0.97}, {"member": "PH3", "note": "1.0 per nm²; P bonded to the surface's Ir at 2.24 Å; the search also met a lower product of a reaction, at -3.59 eV in r²SCAN+rVV10; its class is unchecked against measurements", "r²SCAN+rVV10": -2.32, "rev-vdW-DF2": -2.05, "vdW-DF2": -1.48, "RPBE": -1.37}, {"member": "AsH3", "note": "1.0 per nm²; As bonded to the surface's Ir at 2.38 Å; its class is unchecked against measurements", "r²SCAN+rVV10": -1.83, "rev-vdW-DF2": -1.56, "vdW-DF2": -0.99, "RPBE": -0.89}], "agreement": {"margin": 0.05, "all methods": {"on_each_member's_sign": {"agree": 3, "disagree": 0}, "on_each_pair's_order": {"agree": 2, "disagree": 1}}, "rev-vdW-DF2 against r²SCAN+rVV10": {"on_each_member's_sign": {"agree": 3, "disagree": 0}, "on_each_pair's_order": {"agree": 2, "disagree": 0, "too_close_to_tell": 1}, "mean_difference": 0.237, "mean_absolute_difference_as_percent_of_the_mean_size": 12.1, "mean_absolute_difference_in_changes_between_members_as_percent_of_their_mean_size": 17.2}, "vdW-DF2 against r²SCAN+rVV10": {"on_each_member's_sign": {"agree": 3, "disagree": 0}, "on_each_pair's_order": {"agree": 2, "disagree": 1}, "mean_difference": 0.753, "mean_absolute_difference_as_percent_of_the_mean_size": 38.4, "mean_absolute_difference_in_changes_between_members_as_percent_of_their_mean_size": 44.8}, "RPBE against r²SCAN+rVV10": {"on_each_member's_sign": {"agree": 3, "disagree": 0}, "on_each_pair's_order": {"agree": 2, "disagree": 1}, "mean_difference": 0.887, "mean_absolute_difference_as_percent_of_the_mean_size": 45.2, "mean_absolute_difference_in_changes_between_members_as_percent_of_their_mean_size": 31.0}}}]}